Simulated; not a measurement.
{"property": "segregation of a dopant, solute or vacancy to a planar fault", "host": "Cu", "host_structure": "fcc", "fault": "top of the slip by 1/6[1 1 -2] on (1 1 1)", "guest": "Sb on a site of Cu", "series": ["Guests on sites of Cu at the top of the slip by 1/6[1 1 -2] on (1 1 1) in fcc Cu"], "definition": "A segregation energy is that of the cell with the guest at a site, less that with it at the reference, 11.4 Å from the fault's middle. A negative one means that the fault binds the guest. The crystal has slipped by 0.53 of the vector, where its energy is highest, so a negative one lowers the barrier to slip.", "method": "r²SCAN, with plane waves and PAW, in a fixed periodic cell of 132 sites, in which the faults lie 23 Å apart and the guest 8.8 Å from its images. The learned potential PET-MAD, which knows no charge, relaxed 15 starts, with the guest or its neighbours pushed off each site. r²SCAN relaxed every atom, from each ideal site, keeping each start's symmetry, with each atomic plane's centre held sideways. The plane waves faded out smoothly about a cutoff of 450 eV, with Gaussian smearing of 0.2 eV, and energies are taken to zero width. It was relaxed on 4×4×1 k-points, and its energy is on 7×7×2. The DFT code's search for lower electronic states ran on each final structure, on the coarser mesh, and included magnetic ones. PBEsol and RPBE repeated the main sites as single points on r²SCAN's structures, at 360 and 360 eV. The structures were scaled by 0.997 for PBEsol and 1.027 for RPBE, which brings the pure host to that functional's own volume. There is no spin–orbit coupling, and no vibration or temperature. Neighbours are listed out to 3.08 Å, or to 1.22 times the nearest one's distance if that is more.", "known_errors": "These segregation energies haven't been checked against measurements. Wider or longer cells, or denser k-meshes, moved the energies of ten substitutional solutes in nonmagnetic elemental metals by 0.005 eV (5%) on average, and at most by 0.02. Larger cells weren't tried in compounds. A search with three times the starts and no symmetry changed one of 13 cases drawn at random, none of them an interstitial, by over 0.01 eV. That was Ni in TiN, by 0.06, which can leave its site in several directions. A metal's expansion is an estimate, corrected by the finer mesh's stress and a guessed stiffness, and can differ by 0.05 Å from its relaxed structure's.", "segregation_energy_on_the_site_nearest_the_fault's_middle_eV": {"r2SCAN": -0.172, "PBEsol": -0.179, "RPBE": -0.143}, "agreement": "The methods agree on the sign. They span 0.036, or 22% of their mean size.", "sites": [{"height_ang": -1.06, "segregation_energy_eV": {"r2SCAN": -0.172, "PBEsol": -0.179, "RPBE": -0.143}, "r2SCAN": {"without_the_guest": {"neighbours_ang": "2 Cu at 2.471, 9 Cu at 2.529, 1 Cu at 3.018, 1 Cu at 3.081", "bader_charge_e": 0.0}, "neighbours_ang": "2 Cu at 2.576, 2 Cu at 2.589, 2 Cu at 2.617, 2 Cu at 2.625, 1 Cu at 2.643, 2 Cu at 2.648, 1 Cu at 3.031, 1 Cu at 3.108", "move_off_the_site_ang": 0.03, "bader_charge_e": 0.08, "segregation_on_the_coarser_mesh_eV": -0.17}}, {"height_ang": -3.13, "segregation_energy_eV": {"r2SCAN": -0.041, "PBEsol": -0.044, "RPBE": -0.03}, "r2SCAN": {"without_the_guest": {"neighbours_ang": "12 Cu at 2.529", "bader_charge_e": 0.0}, "neighbours_ang": "4 Cu at 2.604, 2 Cu at 2.608, 2 Cu at 2.631, 3 Cu at 2.638, 1 Cu at 2.641", "move_off_the_site_ang": 0.01, "bader_charge_e": 0.09, "segregation_on_the_coarser_mesh_eV": -0.051}}, {"height_ang": -5.19, "segregation_energy_eV": {"r2SCAN": -0.006}, "r2SCAN": {"without_the_guest": {"neighbours_ang": "12 Cu at 2.528", "bader_charge_e": 0.0}, "neighbours_ang": "6 Cu at 2.606, 6 Cu at 2.632", "move_off_the_site_ang": 0.0, "bader_charge_e": 0.09, "segregation_on_the_coarser_mesh_eV": -0.011}}, {"height_ang": -9.32, "segregation_energy_eV": {"r2SCAN": -0.001}, "r2SCAN": {"without_the_guest": {"neighbours_ang": "12 Cu at 2.528", "bader_charge_e": 0.0}, "neighbours_ang": "6 Cu at 2.606, 6 Cu at 2.632", "move_off_the_site_ang": 0.0, "bader_charge_e": 0.08, "segregation_on_the_coarser_mesh_eV": -0.003}}, {"height_ang": -11.39, "role": "the reference", "stands_at_eV": 0.0, "r2SCAN": {"without_the_guest": {"neighbours_ang": "12 Cu at 2.528", "bader_charge_e": 0.0}, "neighbours_ang": "6 Cu at 2.606, 6 Cu at 2.632", "move_off_the_site_ang": 0.0, "bader_charge_e": 0.08}}], "change_in_the_fault's_energy_for_each_percent_of_those_sites_mJ_per_m2": {"about": "It's an estimate for dilute guests spread at random, with no segregation. One part sums the energies on the 6 atomic planes of Cu nearest the fault, and is uncertain by about 0.9, from the reference alone. The other is from the fault's own stress, as each per cent changes the lattice by +0.335%, taken as alike along all axes.", "r2SCAN": -9.9, "its_parts": {"from_the_sites": -12.7, "from_the_lattice": 2.8}}, "relaxation_volume_at_the_reference_from_the_cell's_pressure_r2SCAN_ang3": 11.5, "clean_fault_r2SCAN": {"energy_mJ_per_m2": 187, "expansion_along_the_normal_ang": 0.06, "volume_for_each_site_ang3": 11.46}, "perfect_crystal_r2SCAN": {"space_group": "Fm-3m (225)", "unstrained_cell_to_which_the_indices_refer": {"a_ang": 3.576, "b_ang": 3.576, "c_ang": 3.576, "alpha": 90.0, "beta": 90.0, "gamma": 90.0}, "bulk_modulus_at_fixed_shape_and_sites_GPa": 162}, "structures_r2SCAN": {"about": "The atoms are those nearest the guest, in Å from it, with z along the fault's normal.", "cell_ang": [[7.585, -4.379, 0.0], [0.0, 8.759, 0.0], [-0.594, -0.343, 22.775]], "at_a_height_of_-1.06_ang": ["Sb 0.000 0.000 0.000", "Cu -0.609 1.161 2.217", "Cu 0.701 -1.108 2.217", "Cu 1.305 -2.236 -0.017", "Cu -1.284 2.248 -0.017", "Cu -1.319 -2.260 -0.040", "Cu -2.616 -0.012 -0.040", "Cu 1.325 2.266 -0.038", "Cu 2.624 0.014 -0.038", "Cu -1.298 -0.749 -2.178", "Cu 0.009 1.506 -2.178", "Cu 1.309 -0.746 -2.178", "Cu -1.871 -1.080 2.126", "Cu 1.959 1.131 2.130", "Cu 0.006 -2.920 -2.121", "Cu -2.526 1.466 -2.121", "Cu 2.539 1.466 -2.131", "Cu -0.590 -3.268 2.112", "Cu -3.125 1.123 2.112", "Cu 3.213 -1.072 2.117", "Cu 0.678 3.318 2.117", "Cu -0.594 -0.343 4.212", "Cu -1.860 3.320 2.124", "Cu 1.945 -3.271 2.124", "Cu 0.009 -4.374 -0.030", "Cu -3.783 2.195 -0.030", "Cu -3.790 -2.188 -0.042", "Cu -1.256 3.663 -2.114", "Cu 2.545 -2.919 -2.114", "Cu 3.813 -0.735 -2.121"], "at_the_reference": ["Sb 0.000 0.000 0.000", "Cu 1.303 2.257 0.000", "Cu 2.606 0.000 0.000", "Cu -1.303 -2.257 0.000", "Cu 1.303 -2.257 0.000", "Cu -2.606 0.000 0.000", "Cu -1.303 2.257 0.000", "Cu -1.306 -0.754 -2.158", "Cu -1.305 0.754 2.158", "Cu 0.000 1.508 -2.158", "Cu 0.000 -1.508 2.158", "Cu 1.305 -0.754 -2.158", "Cu 1.306 0.754 2.158", "Cu -2.534 -1.463 2.095", "Cu 2.534 1.463 -2.095", "Cu 2.534 -1.463 2.095", "Cu 0.000 -2.926 -2.095", "Cu 0.000 2.926 2.095", "Cu -2.534 1.463 -2.095", "Cu 3.793 2.190 0.000", "Cu 0.000 4.379 0.000", "Cu 3.793 -2.190 0.000", "Cu 3.805 -0.736 -2.087", "Cu -1.265 -3.664 2.087", "Cu 1.265 3.664 -2.087", "Cu -3.805 0.736 2.087", "Cu -2.541 2.927 2.088", "Cu -1.265 3.664 -2.088", "Cu 1.265 -3.664 2.088", "Cu 2.541 -2.927 -2.088"]}, "run_times": ["r²SCAN relaxation of the perfect crystal, in the DFT code (1 atoms): 12 s on 8 vCPUs (AMD EPYC).", "r²SCAN single points of the perfect crystal, in the DFT code (11 atoms): 170 s on 8 vCPUs (AMD EPYC).", "r²SCAN relaxations and single points along a slip, in the DFT code, 2 runs (11 atoms): 108 to 1,056 s each on 16 vCPUs (AMD EPYC).", "a search of a guest's sites and forms on the learned potential PET-MAD (132 atoms): 60 s on 16 vCPUs (AMD EPYC).", "r²SCAN runs of the wide cell without a guest, in the DFT code, 2 runs (132 atoms): 146 to 477 s each on 16 vCPUs (AMD EPYC).", "r²SCAN relaxation and single point of a guest at one site, in the DFT code, 5 runs (132 atoms): 746 to 1,284 s each on 16 vCPUs (AMD EPYC).", "PBEsol search for the perfect crystal's volume, in the DFT code (1 atoms): 4 s on 8 vCPUs (AMD EPYC).", "PBEsol single points on r²SCAN's structures, in the DFT code, 3 runs (132 atoms): 280 to 478 s each on 16 vCPUs (AMD EPYC).", "RPBE search for the perfect crystal's volume, in the DFT code (1 atoms): 6 s on 8 vCPUs (AMD EPYC).", "RPBE single points on r²SCAN's structures, in the DFT code, 3 runs (132 atoms): 337 to 451 s each on 16 vCPUs (AMD EPYC)."]}